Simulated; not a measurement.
{"series": "Adsorption of the hydrides of C, N, O and F on β-Si₃N₄(0001) with 6.0 Si–H and 6.0 NH per nm²", "what_changes": "the element", "about": "These values are gathered from the members' own records, and the series may have further members that aren't given here. A pair of members is compared in the methods that have both. The methods disagree on it if two put it in opposite orders, each by more than any stated margin, and it's otherwise too close to tell if one is within that margin. Signs are counted likewise. A percentage is null where the mean size is within the margin. Agreement between methods doesn't show that they're right.", "quantities": [{"quantity": "adsorption energy, in eV", "methods_and_checks": ["Plane-wave PAW DFT, with one adsorbate in a periodic slab's cell. A learned potential proposed the poses, r²SCAN+rVV10 relaxed the best, and the other functionals took its lowest structure, which they relaxed again on metals and left as it was elsewhere, so another form may be lower in them. Each value is for the lowest structure found in which the adsorbate stays whole, counted from the clean slab and the free adsorbate, and is negative for binding. A member that reacted in every start, or in effect in its lowest structure, is missing. Reactions weren't searched for and no barrier was calculated, so a member with no remark on a lower product may be only metastable too. Members can also differ in their cell, as each one's coverage shows, and unlike surfaces in their slab's thickness and in how fully they're ended."], "members": [{"member": "CH4", "note": "0.7 per nm²; no bond to the surface; its class is unchecked against measurements", "r²SCAN+rVV10": -0.17, "rev-vdW-DF2": -0.15, "RPBE-D3": -0.2, "HSE06-D3": -0.2, "ωB97M-V": -0.2}, {"member": "NH3", "note": "0.7 per nm²; no bond to the surface; its class is unchecked against measurements", "r²SCAN+rVV10": -0.35, "rev-vdW-DF2": -0.33, "RPBE-D3": -0.36, "HSE06-D3": -0.36, "ωB97M-V": -0.36}, {"member": "H2O", "note": "0.7 per nm²; hydrogen-bonded; its class is unchecked against measurements", "r²SCAN+rVV10": -0.4, "rev-vdW-DF2": -0.36, "RPBE-D3": -0.35, "HSE06-D3": -0.38, "ωB97M-V": -0.37}, {"member": "HF", "note": "0.7 per nm²; hydrogen-bonded; its class is unchecked against measurements", "r²SCAN+rVV10": -0.52, "rev-vdW-DF2": -0.43, "RPBE-D3": -0.39, "HSE06-D3": -0.43, "ωB97M-V": -0.42}], "agreement": {"margin": 0.05, "all methods": {"on_each_member's_sign": {"agree": 4, "disagree": 0}, "on_each_pair's_order": {"agree": 3, "disagree": 0, "too_close_to_tell": 3}}, "rev-vdW-DF2 against r²SCAN+rVV10": {"on_each_member's_sign": {"agree": 4, "disagree": 0}, "on_each_pair's_order": {"agree": 5, "disagree": 0, "too_close_to_tell": 1}, "mean_difference": 0.0425, "mean_absolute_difference_as_percent_of_the_mean_size": 11.8, "mean_absolute_difference_in_changes_between_members_as_percent_of_their_mean_size": 20.9}, "RPBE-D3 against r²SCAN+rVV10": {"on_each_member's_sign": {"agree": 4, "disagree": 0}, "on_each_pair's_order": {"agree": 3, "disagree": 0, "too_close_to_tell": 3}, "mean_difference": 0.035, "mean_absolute_difference_as_percent_of_the_mean_size": 15.3, "mean_absolute_difference_in_changes_between_members_as_percent_of_their_mean_size": 49.1}, "HSE06-D3 against r²SCAN+rVV10": {"on_each_member's_sign": {"agree": 4, "disagree": 0}, "on_each_pair's_order": {"agree": 4, "disagree": 0, "too_close_to_tell": 2}, "mean_difference": 0.0175, "mean_absolute_difference_as_percent_of_the_mean_size": 10.4, "mean_absolute_difference_in_changes_between_members_as_percent_of_their_mean_size": 35.5}, "ωB97M-V against r²SCAN+rVV10": {"on_each_member's_sign": {"agree": 4, "disagree": 0}, "on_each_pair's_order": {"agree": 4, "disagree": 0, "too_close_to_tell": 2}, "mean_difference": 0.0225, "mean_absolute_difference_as_percent_of_the_mean_size": 11.8, "mean_absolute_difference_in_changes_between_members_as_percent_of_their_mean_size": 39.1}}}]}